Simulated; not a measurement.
{"material": "I4/mmm Ca₂ZnN₂(001) on Pnma LaBO₃(101)", "family": "junctions of semiconductors and insulators", "design": {"substrate": "LaBO3", "film": "Ca2ZnN2", "fit": 1}, "method": "One abrupt interface between two stoichiometric slabs in vacuum, at 0 K, with the film strained to the substrate. Indices are on the axes of each space group's standard setting. Each crystal was relaxed beforehand in r²SCAN+rVV10 in VASP. The learned potential PET-MAD ranked its faces and endings, and with D3 chose the arrangement, and but for magnetic metals and some other magnets set the film's thinning and inner displacements and each slab's far face, which DFT holds as they are. r²SCAN+rVV10 in our DFT code (PAW, 480 eV, dipole correction) relaxed up to 6 Å on each side of the interface, and the same atoms of each slab alone, for up to three pairs of endings. The values are those of the pair with the highest work of separation less the cost of its two cuts, which is the potential's less what the bare slabs gain in DFT. Band edges are those of the unstrained bulk crystals in HSE06, plus any spin–orbit shift from r²SCAN in VASP, lined up by the atoms' potentials in each slab's middle, and followed to the interface along any field there.", "check_against_measurements": {"summary": "The valence offsets were compared with published measurements on 103 pairs, whatever face was measured, and the conduction offsets on 40, many of them derived from measured gaps. They were 0.91 and 0.93 eV off (root mean square). Half of the valence offsets were within 0.38 eV, but 19 missed by over 1 eV, and the worst by 3.9 eV. Sorted afterwards, those with a face that is said to be made neutral by a partly filled plane, or with a warning of a field, did no better than predicting no change, and those with a gap of over 6 eV were about 1.2 eV off. The work and the dipole are unchecked. About a fifth of the library was added after this comparison: most of its magnets, ordered alloys and semimetals, every crystal of over 24 atoms, and those with Pr, Nd or a noble gas.", "properties": {"valence offset": {"bar": "missed, with a mean error in a change of 0.92 eV, against a bar of 0.35 and 1.76 for predicting no change", "least_change_taken_as_resolved": "0.95 eV"}, "conduction offset": {"bar": "missed, with a mean error in a change of 0.70 eV, against a bar of 0.35 and 1.42 for predicting no change", "least_change_taken_as_resolved": "0.95 eV"}}}, "known_limit": "Our DFT code often warns that a k-mesh, which is shifted off Γ, lacks the crystal's symmetry. For 107 bulk crystals with that warning, the HSE06 gaps were within 0.1 eV of VASP's. Its effect on the slabs is untested.", "warnings": ["Nothing tests how far the two crystals would react in time, or whether this interface could be grown. Other faces, endings or oxygen contents can give very different values."], "substrate": {"formula": "LaBO3", "space_group": "Pnma", "lattice_lengths_A": [5.806, 5.108, 8.235], "face": "(101)", "cells_in_the_ending": 1, "outer_planes_before_relaxing": "O₂, LaB at 0.4 Å, LaO₂ at 0.9 Å, BO at 1.2 Å", "on_the_relaxed_bare_face": "each element's outermost atom lies at a depth of 0.0 Å for O, 0.3 Å for B and 0.5 Å for La", "hse06_gap_eV": 6.73, "r2scan_rvv10_gap_without_spin_orbit_coupling_eV": 5.33, "spin_orbit_coupling_included": true, "bare_ionisation_energy_eV": 6.79, "bare_electron_affinity_eV": 0.05}, "film": {"formula": "Ca2ZnN2", "space_group": "I4/mmm", "lattice_lengths_A": [3.563, 3.563, 12.53], "face": "(001)", "cells_in_the_ending": 1, "outer_planes_before_relaxing": "CaN, Zn at 2.0 Å", "on_the_relaxed_bare_face": "each element's outermost atom lies at a depth of 0.0 Å for Ca, 0.2 Å for N and 2.0 Å for Zn", "note": "The lattice lengths are the unstrained crystal's, and the bare levels the strained film's.", "hse06_gap_eV": 1.6, "r2scan_rvv10_gap_without_spin_orbit_coupling_eV": 0.94, "spin_orbit_coupling_included": true, "bare_ionisation_energy_eV": 2.6, "bare_electron_affinity_eV": 1.0}, "fit": "4 cells of Ca₂ZnN₂(001) on 1 of LaBO₃(101), with [1-10] along [010], in 51.5 Å² and 160 atoms; the film is strained by +1.4% and +0.0% in the plane and −0.2% along its normal", "values": {"valence_offset_eV": 3.61, "conduction_offset_eV": -1.52, "work_of_separation_J_per_m2": 1.1, "shortest_distance_across_A": 2.36, "interface_dipole_eV": -0.58, "alignment": "straddling (type I), with the lower conduction edge in Ca₂ZnN₂ and the higher valence edge in Ca₂ZnN₂"}, "standard_errors": {}, "definitions": {"valence_offset_eV": "The film's valence edge less the substrate's.", "conduction_offset_eV": "The film's conduction edge less the substrate's.", "work_of_separation_J_per_m2": "The energy to part the interface into two relaxed slabs, with the film still strained.", "shortest_distance_across_A": "The shortest distance between an atom of the substrate and one of the film.", "interface_dipole_eV": "How far joining raises the film's levels against the substrate's, from where a common vacuum level puts them."}, "search": ["the learned potential PET-MAD, with D3's dispersion, relaxed 32 placings, and has a work of separation of 1.10 J/m² for this one", "LaBO₃ ends, before relaxing and in one cell of its face, in O₂, LaB at 0.4 Å, LaO₂ at 0.9 Å, BO at 1.2 Å", "Ca₂ZnN₂ ends, before relaxing and in one cell of its face, in CaN, Zn at 2.0 Å"], "other_endings": [], "bonding": "shortest distance across 2.36 Å (N–La, the film's atom first); contacts within 1.17 times their covalent radii and 0.7 Å of both atoms' shortest: N–La 3.9 per nm² at 2.36–2.70 Å, Ca–O 7.8 per nm² at 2.37–2.52 Å, Ca–B 3.9 per nm² at 2.81–2.99 Å", "structure": {"cell_A": [[5.108, 0.0, 0.0], [0.0, 10.076, 0.0], [0.0, 0.0, 56.0]], "symbols": "O O La B O O La O B O O B O La O O B La O O O O La B O O La O B O O B O La O O B La O O O O La B O O La O B O O B O La O O B La O O O O La B O O La O B O O B O La O O B La O O Ca N Zn N Ca Ca N Zn N Ca Ca N Zn N Ca Ca N Zn N Ca Ca N Zn N Ca Ca N Zn N Ca Ca N Zn N Ca Ca N Zn N Ca Ca N Zn N Ca Ca N Zn N Ca Ca N Zn N Ca Ca N Zn N Ca Ca N Zn N Ca Ca N Zn N Ca Ca N Zn N Ca Ca N Zn N Ca", "substrate_atoms": 80, "positions_from_the_learned_potential_A": [[5.05, 9.9, 6.7], [2.61, 9.91, 6.7], [1.27, 1.94, 7.17], [3.83, 0.33, 7.04], [0.1, 4.09, 7.51], [2.45, 4.07, 7.53], [1.28, 8.26, 7.82], [3.84, 1.51, 7.8], [1.27, 4.73, 7.76], [3.83, 7.54, 8.37], [1.28, 5.94, 8.44], [3.83, 8.57, 9.27], [1.28, 1.77, 9.46], [3.83, 5.21, 9.2], [5.02, 9.14, 9.68], [2.65, 9.14, 9.68], [1.28, 2.99, 10.13], [3.83, 1.37, 10.22], [0.09, 3.54, 10.52], [2.46, 3.53, 10.54], [5.02, 6.49, 11.35], [2.64, 6.49, 11.35], [1.28, 8.62, 11.71], [3.83, 7.04, 11.78], [0.09, 0.85, 12.19], [2.46, 0.85, 12.19], [1.28, 4.75, 12.49], [3.83, 8.2, 12.5], [1.28, 1.44, 12.58], [3.83, 4.14, 13.19], [1.28, 2.51, 13.43], [3.83, 5.21, 14.04], [1.28, 8.52, 14.12], [3.83, 1.9, 14.13], [5.02, 5.8, 14.43], [2.64, 5.8, 14.43], [1.28, 9.69, 14.84], [3.83, 8.07, 14.93], [0.09, 0.17, 15.26], [2.46, 0.17, 15.26], [5.02, 3.14, 16.1], [2.64, 3.14, 16.1], [1.28, 5.31, 16.44], [3.83, 3.69, 16.52], [0.09, 7.59, 16.94], [2.46, 7.59, 16.94], [1.28, 1.41, 17.24], [3.83, 4.86, 17.24], [1.28, 8.17, 17.32], [3.83, 0.8, 17.93], [1.28, 9.24, 18.18], [3.83, 1.87, 18.79], [1.28, 5.18, 18.87], [3.83, 8.63, 18.87], [5.02, 2.45, 19.17], [2.64, 2.45, 19.17], [1.27, 6.35, 19.57], [3.84, 4.78, 19.68], [0.09, 6.91, 19.98], [2.45, 6.9, 20.0], [5.02, 9.88, 20.93], [2.64, 9.92, 20.79], [1.3, 2.04, 21.13], [3.82, 0.4, 21.22], [0.14, 4.31, 21.68], [2.49, 4.29, 21.7], [1.29, 8.1, 22.04], [3.81, 1.62, 21.85], [1.32, 4.84, 22.16], [3.81, 7.37, 22.54], [1.32, 5.81, 23.14], [3.83, 8.39, 23.45], [1.35, 1.41, 24.37], [3.9, 5.17, 23.64], [4.98, 8.78, 24.07], [2.69, 9.1, 23.73], [1.36, 2.79, 24.6], [3.93, 1.1, 24.26], [0.14, 3.42, 24.52], [2.59, 3.4, 24.54], [3.98, 0.65, 49.3], [1.43, 0.65, 49.07], [1.43, 0.64, 47.24], [1.43, 0.64, 45.42], [3.98, 0.64, 45.22], [1.42, 0.64, 43.06], [3.98, 0.64, 42.85], [3.98, 0.64, 41.03], [3.98, 0.64, 39.2], [1.42, 0.64, 38.99], [3.98, 0.64, 36.81], [1.42, 0.64, 36.6], [1.42, 0.64, 34.78], [1.42, 0.64, 32.95], [3.98, 0.64, 32.74], [1.42, 0.63, 30.58], [3.98, 0.64, 30.27], [3.96, 0.64, 28.45], [3.94, 0.68, 26.58], [1.4, 0.49, 26.51], [3.98, 5.68, 49.3], [1.43, 5.68, 49.07], [1.43, 5.68, 47.24], [1.43, 5.67, 45.42], [3.98, 5.68, 45.22], [1.42, 5.68, 43.06], [3.98, 5.68, 42.85], [3.98, 5.68, 41.03], [3.98, 5.68, 39.2], [1.42, 5.68, 38.99], [3.98, 5.68, 36.81], [1.42, 5.68, 36.6], [1.42, 5.68, 34.78], [1.42, 5.68, 32.95], [3.98, 5.68, 32.74], [1.42, 5.68, 30.53], [3.98, 5.68, 30.11], [3.96, 5.76, 28.28], [3.95, 5.72, 26.38], [1.4, 5.59, 26.28], [1.43, 3.16, 49.3], [3.98, 3.16, 49.07], [3.98, 3.16, 47.24], [3.98, 3.16, 45.42], [1.42, 3.16, 45.22], [3.98, 3.16, 43.06], [1.42, 3.16, 42.85], [1.42, 3.16, 41.03], [1.42, 3.16, 39.2], [3.98, 3.16, 38.99], [1.42, 3.16, 36.81], [3.98, 3.16, 36.6], [3.98, 3.16, 34.78], [3.98, 3.16, 32.95], [1.42, 3.16, 32.74], [3.97, 3.16, 30.57], [1.43, 3.16, 30.54], [1.41, 3.13, 28.75], [1.37, 3.15, 26.99], [3.95, 3.29, 26.59], [1.43, 8.2, 49.3], [3.98, 8.2, 49.07], [3.98, 8.2, 47.24], [3.98, 8.19, 45.42], [1.42, 8.2, 45.22], [3.98, 8.2, 43.06], [1.42, 8.2, 42.85], [1.42, 8.2, 41.03], [1.42, 8.2, 39.2], [3.98, 8.2, 38.99], [1.42, 8.2, 36.81], [3.98, 8.2, 36.6], [3.98, 8.2, 34.78], [3.98, 8.2, 32.95], [1.42, 8.2, 32.74], [3.98, 8.19, 30.55], [1.43, 8.19, 30.46], [1.43, 8.14, 28.65], [1.4, 8.11, 26.86], [4.06, 8.19, 26.3]], "relaxed_positions_A": [[5.05, 9.9, 6.7], [2.61, 9.91, 6.7], [1.27, 1.94, 7.17], [3.83, 0.33, 7.04], [0.1, 4.09, 7.51], [2.45, 4.07, 7.53], [1.28, 8.26, 7.82], [3.84, 1.51, 7.8], [1.27, 4.73, 7.76], [3.83, 7.54, 8.37], [1.28, 5.94, 8.44], [3.83, 8.57, 9.27], [1.28, 1.77, 9.46], [3.83, 5.21, 9.2], [5.02, 9.14, 9.68], [2.65, 9.14, 9.68], [1.28, 2.99, 10.13], [3.83, 1.37, 10.22], [0.09, 3.54, 10.52], [2.46, 3.53, 10.54], [5.02, 6.49, 11.35], [2.64, 6.49, 11.35], [1.28, 8.62, 11.71], [3.83, 7.04, 11.78], [0.09, 0.85, 12.19], [2.46, 0.85, 12.19], [1.28, 4.75, 12.49], [3.83, 8.2, 12.5], [1.28, 1.44, 12.58], [3.83, 4.14, 13.19], [1.28, 2.51, 13.43], [3.83, 5.21, 14.04], [1.28, 8.52, 14.12], [3.83, 1.9, 14.13], [5.02, 5.8, 14.43], [2.64, 5.8, 14.43], [1.28, 9.69, 14.84], [3.83, 8.07, 14.93], [0.09, 0.17, 15.26], [2.46, 0.17, 15.26], [5.02, 3.14, 16.1], [2.64, 3.14, 16.1], [1.28, 5.31, 16.44], [3.83, 3.69, 16.52], [0.09, 7.59, 16.94], [2.46, 7.59, 16.94], [1.28, 1.41, 17.24], [3.83, 4.86, 17.24], [1.28, 8.17, 17.32], [3.83, 0.8, 17.93], [1.28, 9.24, 18.18], [3.83, 1.87, 18.79], [1.28, 5.18, 18.87], [3.83, 8.63, 18.87], [5.02, 2.45, 19.17], [2.64, 2.45, 19.17], [1.28, 6.35, 19.58], [3.84, 4.77, 19.69], [0.09, 6.91, 19.98], [2.46, 6.9, 19.99], [5.04, 9.88, 20.94], [2.65, 9.9, 20.81], [1.3, 2.02, 21.14], [3.83, 0.39, 21.22], [0.14, 4.29, 21.68], [2.49, 4.28, 21.7], [1.3, 8.08, 22.06], [3.81, 1.61, 21.84], [1.32, 4.82, 22.17], [3.83, 7.36, 22.55], [1.31, 5.8, 23.14], [3.84, 8.38, 23.46], [1.34, 1.39, 24.3], [3.89, 5.15, 23.66], [5.01, 8.81, 24.03], [2.69, 9.04, 23.81], [1.35, 2.77, 24.59], [3.91, 1.1, 24.24], [0.13, 3.39, 24.52], [2.58, 3.37, 24.54], [3.97, 0.64, 49.29], [1.41, 0.64, 49.06], [1.41, 0.64, 47.24], [1.41, 0.63, 45.42], [3.96, 0.63, 45.22], [1.41, 0.63, 43.05], [3.96, 0.63, 42.85], [3.96, 0.63, 41.02], [3.96, 0.63, 39.19], [1.41, 0.63, 38.99], [3.96, 0.63, 36.8], [1.41, 0.63, 36.6], [1.41, 0.63, 34.77], [1.41, 0.63, 32.94], [3.96, 0.63, 32.74], [1.4, 0.62, 30.57], [3.96, 0.64, 30.24], [3.94, 0.63, 28.42], [3.92, 0.66, 26.55], [1.38, 0.45, 26.47], [3.97, 5.68, 49.29], [1.41, 5.68, 49.06], [1.41, 5.68, 47.24], [1.41, 5.67, 45.42], [3.96, 5.67, 45.22], [1.41, 5.67, 43.05], [3.96, 5.67, 42.85], [3.96, 5.67, 41.02], [3.96, 5.67, 39.19], [1.41, 5.67, 38.99], [3.96, 5.67, 36.8], [1.41, 5.67, 36.6], [1.41, 5.67, 34.77], [1.41, 5.67, 32.94], [3.96, 5.67, 32.74], [1.4, 5.67, 30.51], [3.96, 5.68, 30.07], [3.94, 5.77, 28.23], [3.92, 5.71, 26.3], [1.37, 5.58, 26.24], [1.41, 3.16, 49.29], [3.96, 3.16, 49.06], [3.96, 3.16, 47.24], [3.96, 3.15, 45.42], [1.41, 3.15, 45.22], [3.96, 3.15, 43.05], [1.41, 3.15, 42.85], [1.41, 3.15, 41.02], [1.41, 3.15, 39.19], [3.96, 3.15, 38.99], [1.41, 3.15, 36.8], [3.96, 3.15, 36.6], [3.96, 3.15, 34.77], [3.96, 3.15, 32.94], [1.41, 3.15, 32.74], [3.96, 3.16, 30.56], [1.41, 3.16, 30.51], [1.39, 3.11, 28.71], [1.36, 3.12, 26.95], [3.93, 3.26, 26.59], [1.41, 8.2, 49.29], [3.96, 8.2, 49.06], [3.96, 8.19, 47.24], [3.96, 8.19, 45.42], [1.41, 8.19, 45.22], [3.96, 8.19, 43.05], [1.41, 8.19, 42.85], [1.41, 8.19, 41.02], [1.41, 8.19, 39.19], [3.96, 8.19, 38.99], [1.41, 8.19, 36.8], [3.96, 8.19, 36.6], [3.96, 8.19, 34.77], [3.96, 8.19, 32.94], [1.41, 8.19, 32.74], [3.96, 8.19, 30.53], [1.41, 8.19, 30.44], [1.41, 8.12, 28.63], [1.37, 8.09, 26.84], [4.01, 8.18, 26.26]], "largest_force_eV_per_A": 0.027}, "run_times": ["structure search with the learned potential PET-MAD and D3 (160 atoms): 481 s on 16 vCPUs (AMD EPYC).", "r²SCAN+rVV10 potentials and edges of a bulk crystal in our DFT code, 2 runs (5 to 20 atoms): 7 to 9 s each on 16 vCPUs (AMD EPYC, Intel Xeon).", "HSE06 band edges of a bulk crystal in our DFT code, 2 runs (5 to 20 atoms): 6 to 14 s each on 16 vCPUs (AMD EPYC).", "r²SCAN+rVV10 relaxation of a slab in our DFT code, 3 runs (80 to 160 atoms): 52 to 377 s each on 16 vCPUs (AMD EPYC, Intel Xeon).", "r²SCAN+rVV10 single point of a slab in our DFT code, 3 runs (80 to 160 atoms): 45 to 102 s each on 16 vCPUs (AMD EPYC, Intel Xeon)."]}